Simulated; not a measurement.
{"reaction": "MoO2Br2 + CH3OH → MoO2(CH3O)Br + HBr", "what": "Protolysis in the gas: the CH3O of CH3OH takes the place of Br on Mo, and that leaves with its H.", "about": "One reaction of two uncharged molecules in the gas. The first is a precursor for atomic layer or chemical vapour deposition, a fragment of one or the product of its earlier exchanges, and the other a co-reactant, etchant, by-product or radical that it may meet. Such reactions run where doses overlap, and are only analogues of those on a surface. The reaction was listed by rule, so the same pair may react faster in another way, and its molecules may never have been made. Each is taken as a monomer, though some, such as BH3 and many of Al's, dimerise. Formulas show which atoms are joined, and no multiple bonds.", "method": {"program": "PySCF 2.15.1, in Gaussian basis sets with density fitting. Elements beyond Kr have scalar-relativistic core potentials, and lighter ones no relativity.", "search": "The learned potential OrbMol-v2 searched each molecule's shapes, conformers and spins. It sought the path from random guesses with the bonds half made, and by drawing the free molecules together, and followed each saddle down on both sides. Isomers of one complex are taken to interconvert freely.", "structures": "The lowest few forms of each molecule and the lowest path's saddles were relaxed in ωB97X-D3(BJ), in def2-TZVP with def2-SVP on C and H. So were that path's intermediates, and the reactants' complex and the deepest one where the potential binds them by over 34 kJ/mol, in one whole spin. That functional also gave the harmonic vibrations (by finite differences), the dipoles, the Mayer bond orders and the Hirshfeld charges, whose free atoms are spherical, spin-restricted Hartree–Fock ones.", "energies": "Single points on those structures in def2-TZVPD, with no counterpoise correction. ωB97M-V is the main method, and each molecule has the spin that is lowest in it. Open shells are unrestricted, and so is a singlet saddle, pair's complex or molecule with a partly filled d shell, where ωB97X-D3(BJ) finds that lower. Those states were tested for stability only in that functional, from which the others start. The d⁰ molecules of Cr, Ru and Os were tested too, unless a doubt says otherwise, but are taken as open shells only where all four functionals prefer that by 8 kJ/mol or more, since exact exchange favours it. Other singlet molecules are restricted and untested. r²SCAN has no exact exchange, and usually puts barriers too low. Spin–orbit coupling is left out, but for the levels of free O, OH and halogen atoms, which are from separate first-order PBE0 runs in our DFT code.", "CCSD(T)": "On restricted Hartree–Fock orbitals with a frozen core, in def2-TZVPP, plus MP2's change on going to def2-QZVPP. It isn't extrapolated to a complete basis. Transition metals' outer s and p shells, and the d shells of Ga to Br and In to I, are correlated in these valence bases with no counterpoise correction, which overbinds their saddles and complexes (by up to 26 kJ/mol, or 39%, in a few tests in MP2).", "thermal_terms": "Ideal gases at 1 bar, of rigid rotors with unscaled harmonic vibrations, each in one conformer. The entropy of modes under about 100 cm⁻¹ is damped by Grimme's formula. All the methods share these terms.", "rates": "Transition-state theory from the free reactants over each saddle, with Eckart's tunnelling. That is in series with their meeting, as hard spheres 5 Å across, and with the products' parting, by detailed balance with such a meeting (or for a single product, with its falling apart at kT/h). They're forward rates, in the limit of high pressure, with any complex in a steady state. An error of 10 kJ/mol changes one eightfold at 300 °C. The shared entropies' error can be tenfold too, and isn't in the spread."}, "known_errors": ["Against measurements on small molecules, ωB97M-V missed three of our five marks. Its reaction enthalpies are off by 7 kJ/mol on average (8%) in 27 cases with no transition metal, which passed, and by 20 (24%) in 14 with one, which missed. Its 16 rates of abstraction are off threefold on average, which passed. Its 12 other rates are off twentyfold, and their changes between like cases by 106%, which missed. The worst are its only two of transition metals: Ti(NMe2)4 with NH3 is ten million times too slow, for no known reason, and Fe(CO)4 with H2, which changes spin, 20,000 times too fast. Its 20 activation energies are off by 7 kJ/mol (42%), which missed. In that order CCSD(T), which lacks that Ti case, is off by 6%, 16%, elevenfold, eightfold and 21%. Four more cases have no calculated rate. Nearly all the rates are of silanes and germanes, and none is of Mo, W, Ru, Rh or Ir, nor of an exchange between centres, a silylation, an addition to an oxo or a transfer of O.", "In 47 random cases with a rate, most of them small, a separate search from other random starts gave one over ten times higher in 1 (2%), by 300,000 times, and over ten times lower in 2.", "DFT refines only the potential's lowest saddle for a stage, unless that fails. "], "molecules": {"MoO2Br2": {"spin": "singlet", "reacting_bonds": ["Mo–Br 2.38 Å, order 1.03"], "charges_e": ["Mo +0.83"], "dipole_D": 1.25, "symmetry_number": 2}, "CH3OH": {"spin": "singlet", "reacting_bonds": ["H–O 0.96 Å, order 0.98"], "dipole_D": 1.78, "symmetry_number": 1}, "MoO2(CH3O)Br": {"spin": "singlet", "reacting_bonds": ["Mo–O 1.84 Å, order 0.95"], "charges_e": ["Mo +0.91"], "dipole_D": 3.6, "symmetry_number": 1}, "HBr": {"spin": "singlet", "reacting_bonds": ["H–Br 1.42 Å, order 0.99"], "dipole_D": 0.95, "symmetry_number": 1}}, "reaction_enthalpy_at_298_K_kJ_mol": {"ωB97M-V": 5.7, "PW6B95-D3(BJ)": 12.0, "PBE0-D3(BJ)": 12.5, "r²SCAN-D4": 5.5, "CCSD(T)": 13.0, "range": "7.5 kJ/mol, 77% of their mean size", "signs": "agree"}, "of_which_zero_point_kJ_mol": -11.1, "reaction_entropy_at_298_K_J_mol_K": -2.8, "ωB97M-V_reaction_free_energy_at_1_bar_kJ_mol": {"100 °C": 7.1, "200 °C": 7.9, "300 °C": 8.6, "400 °C": 9.2}, "paths": [{"whole_spin": "singlet", "tries": 192, "path": "The lowest found. A lower one may exist.", "stages": [{"saddle_between": "the reactants' complex and the products' complex, by descents in DFT", "imaginary_mode_cm-1": "651i", "enthalpy_over_the_free_reactants_at_298_K_kJ_mol": {"ωB97M-V": 32.1, "PW6B95-D3(BJ)": 36.8, "PBE0-D3(BJ)": 29.2, "r²SCAN-D4": 20.5, "CCSD(T)": 31.3, "range": "16.3 kJ/mol, 54% of their mean size", "signs": "agree"}, "of_which_zero_point_kJ_mol": -10.7, "entropy_at_298_K_J_mol_K": -157.8, "parting": ["Mo–Br 2.96 Å, order 0.41", "H–O 1.34 Å, order 0.26"], "forming": ["Mo–O 1.96 Å, order 0.65", "H–Br 1.58 Å, order 0.66"], "charge_on_the_first_reactants_atoms_e": -0.06, "structure_Å": "Mo 0.00 0.00 0.00; Br -0.85 1.09 -2.61; Br -1.99 1.04 0.86; O 0.38 -1.10 1.18; O 1.26 1.07 -0.01; C 0.81 -2.49 -1.62; H 0.32 -3.12 -2.38; H 1.84 -2.27 -1.93; H 0.82 -3.01 -0.65; O 0.07 -1.28 -1.49; H -0.31 -0.38 -2.42"}], "lowest_complexes_found": [{"what": "the reactants' complex", "enthalpy_over_the_free_reactants_at_298_K_kJ_mol": {"ωB97M-V": -46.7, "PW6B95-D3(BJ)": -40.6, "PBE0-D3(BJ)": -39.7, "r²SCAN-D4": -41.3, "range": "7.0 kJ/mol, 17% of their mean size", "signs": "agree"}, "entropy_at_298_K_J_mol_K": -152.1, "parting": ["Mo–Br 2.45 Å, order 0.93", "H–O 0.97 Å, order 0.94"], "forming": ["Mo–O 2.40 Å, order 0.25", "H–Br 2.65 Å, order 0.00"], "charge_on_the_first_reactants_atoms_e": -0.14}]}], "rates": {"°C": [100, 200, 300, 400], "log10_rate_constant_cm3_per_molecule_and_s": {"ωB97M-V": [-19.1, -18.1, -17.4, -16.9], "PW6B95-D3(BJ)": [-19.8, -18.6, -17.8, -17.2], "PBE0-D3(BJ)": [-18.7, -17.8, -17.1, -16.6], "r²SCAN-D4": [-17.5, -16.8, -16.3, -16.0], "CCSD(T)": [-19.0, -18.0, -17.3, -16.8], "range": [2.3, 1.8, 1.5, 1.2]}, "ωB97M-V_log10_chance_per_collision": [-9.7, -8.8, -8.1, -7.6], "ωB97M-V_limited_at_300_°C_by": "a saddle", "ωB97M-V_tunnelling_factor_at_the_highest_saddle": [1.3, 1.2, 1.1, 1.1]}, "run_times": ["search over shapes, conformers and spins, with the learned potential OrbMol-v2, 4 runs (2 to 9 atoms): 12 to 23 s each on 4 vCPUs (AMD EPYC, Intel Xeon).", "ωB97X-D3(BJ) relaxations and vibrations, and single points in four functionals, in PySCF, 2 runs (5 to 9 atoms): 280 to 387 s each on 8 vCPUs (AMD EPYC).", "ωB97X-D3(BJ) relaxations and vibrations, and single points in four functionals, in PySCF, 2 runs (2 to 6 atoms): 10 to 31 s each on 4 vCPUs (AMD EPYC).", "search for a reaction's path, with the learned potential OrbMol-v2, 2 runs (11 atoms): 207 to 271 s each on 16 vCPUs (AMD EPYC, Intel Xeon).", "ωB97X-D3(BJ) saddle search and vibrations, and single points in four functionals, in PySCF (11 atoms): 4,172 s on 8 vCPUs (AMD EPYC).", "ωB97X-D3(BJ) relaxation of a complex, its vibrations, and single points in four functionals, in PySCF (11 atoms): 1,062 s on 8 vCPUs (AMD EPYC).", "CCSD(T) in a triple-zeta basis, and MP2 in that and a quadruple-zeta one, in PySCF (11 atoms): 2,837 s on 32 vCPUs (AMD EPYC).", "CCSD(T) in a triple-zeta basis, and MP2 in that and a quadruple-zeta one, in PySCF (5 atoms): 796 s on 8 vCPUs (AMD EPYC).", "CCSD(T) in a triple-zeta basis, and MP2 in that and a quadruple-zeta one, in PySCF, 2 runs (2 to 6 atoms): 6 to 21 s each on 4 vCPUs (AMD EPYC).", "CCSD(T) in a triple-zeta basis, and MP2 in that and a quadruple-zeta one, in PySCF (9 atoms): 1,071 s on 16 vCPUs (AMD EPYC)."]}